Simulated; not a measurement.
{"formula": "La3IrIn3Si2", "space_group": "P-62m", "property": "orbital make-up of the electronic states", "method": {"name": "r²SCAN, with Löwdin's projections of the states", "program": "our DFT code", "known_error": "In our tests on 61 crystals, our DFT code and VASP agreed within 0.05 eV on a centre and 1 point on a share nine times in ten, but another choice of orbitals often changes a share by 10 to 60% of itself, and typically moves a centre by 0.1 eV, or by 0.3 for an early metal's d and 0.7 for a metal's p."}, "notes": ["Our DFT code projects the states on free atoms' orbitals, made orthogonal by Löwdin's method, and our own script averages over energy, so counts and shares are approximate.", "A shell's centre is the mean energy of the middle 80% of its filled states, over all its element's atoms, and its marks are the means around their 10% and 90% points. Its count includes its share of the bonds, so a formally empty shell has one too.", "Energies are from the Fermi level, and states are counted down to −12 eV, or −17 for La 5d, In 5s, In 5p and Si 3p. A shell may have gaps between its marks, so its centre is a mean and needn't be a level. Weight in a distant band can pull a mark far out, and the centre too.", "Densities of states are of both spins, and are converged to about 5%, except beside narrow peaks and in dips. Those at the Fermi level are averaged over about 0.1 eV, so beside a steep edge they take in its tail.", "The rest of the states lies in shells that aren't named, such as most elements' outer s, or in no orbital, as between the atoms. Most metals' empty p shells aren't projected on, so their neighbours' counts and shares take in part of that weight.", "The d shell of La is wide enough to take in part of the neighbours' states, so its weight in the filled states and at the Fermi level can be too high.", "The f shell of La is empty in the free atom, so its count is mixed in from other states, and its weight in the filled states and at the Fermi level depends much on the projection.", "These states are calculated without spin–orbit coupling, which would split In 5p and Ir 5d."], "values": {"filled_shells": {"La 5d": {"electrons_per_atom": 2.2, "centre_eV": -2.47, "lower_mark_eV": -6.8, "upper_mark_eV": -0.4}, "La 4f": {"electrons_per_atom": 0.2, "centre_eV": -1.89, "lower_mark_eV": -4.4, "upper_mark_eV": -0.4}, "Ir 5d": {"electrons_per_atom": 8.0, "centre_eV": -2.55, "lower_mark_eV": -3.8, "upper_mark_eV": -1.5}, "In 5s": {"electrons_per_atom": 1.1, "centre_eV": -6.11, "lower_mark_eV": -8.5, "upper_mark_eV": -2.5}, "In 5p": {"electrons_per_atom": 2.0, "centre_eV": -3.14, "lower_mark_eV": -7.4, "upper_mark_eV": -0.7}, "Si 3p": {"electrons_per_atom": 2.9, "centre_eV": -2.36, "lower_mark_eV": -5.1, "upper_mark_eV": -1.2}}, "states_at_the_fermi_level_per_eV_per_atom": 0.27, "mean_states_per_eV_per_atom_in_ranges_from_the_fermi_level": {"−1.5 to 0 eV": 0.45, "−0.3 to 0 eV": 0.31, "0 to 0.3 eV": 0.28, "0 to 1.5 eV": 0.7}, "shares_at_the_fermi_level_percent": {"La 5d": 58, "In 5p": 17, "Ir 5d": 6, "La 4f": 6, "Si 3p": 6, "In 5s": 1, "the rest": 6}, "states_at_the_fermi_level_per_eV_per_atom_of_its_element": {"La 5d": 0.46, "La 4f": 0.047, "Ir 5d": 0.15, "In 5s": 0.008, "In 5p": 0.14, "Si 3p": 0.068}}, "structure": {"cell": {"a": 7.477, "c": 4.499}, "sites": [["La", "3f", 0.4058, 0, 0], ["Ir", "1a", 0, 0, 0], ["In", "3g", 0.7618, 0, 0.5], ["Si", "2d", "1/3", "2/3", 0.5]], "relaxed_in": "r²SCAN", "starting_structure": "a guess, made by putting other elements into a known structure and scaling its cell"}, "ground_state": {"method": "r²SCAN", "program": "our DFT code", "energy_above_hull_meV_per_atom": 93, "magnetic_order": "none"}, "notes_on_the_results": {"notes": ["Within 1.5 eV of the Fermi level the density of states, per eV and atom and averaged over about 0.1 eV, is highest (1.41) at +1.40 eV. Within 1.5 eV of the Fermi level it is lowest (0.27) at the Fermi level."]}, "run_times": {"this_property": ["Our DFT code, r²SCAN single point with density of states (9 atoms, 288 k-points, 1,500-point k-mesh for the density of states): 17 s on 16 vCPUs (AMD EPYC)."]}}